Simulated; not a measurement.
{"material": "I-42d SiO₂(110) on P6₃mc ZnS(0001)A [4H polytype]", "family": "junctions of semiconductors and insulators", "design": {"substrate": "ZnS P6_3mc", "film": "SiO2 I-42d", "fit": 1}, "method": "One abrupt interface between two stoichiometric slabs in vacuum, at 0 K, with the film strained to the substrate. Indices are on the axes of each space group's standard setting. Each crystal was relaxed beforehand in r²SCAN+rVV10 in VASP. The learned potential PET-MAD ranked its faces and endings, and with D3 chose the arrangement, and but for magnetic metals and some other magnets set the film's thinning and inner displacements and each slab's far face, which DFT holds as they are. r²SCAN+rVV10 in our DFT code (PAW, 480 eV, dipole correction) relaxed up to 6 Å on each side of the interface, and the same atoms of each slab alone, for up to three pairs of endings. The values are those of the pair with the highest work of separation less the cost of its two cuts, which is the potential's less what the bare slabs gain in DFT. That pair's bare film is then compared, by its shape, with a table, made once beforehand, of the substrates that this library's calculations relaxed for the same cut of its face. Here the most like of them lies clearly above the lowest in a cell that tiles this one, of those with no more paired anions. So the film is also started from that lowest slab, strained to fit, and relaxed and run in the same way as the search's. It ends 0.87 J/m² lower, so the work of separation, the film's bare levels and the dipole are that film's. The field that carries the film's band edges to the interface in the joined cell is still fitted with the search's own film. Band edges are those of the unstrained bulk crystals in HSE06, plus any spin–orbit shift, lined up by the atoms' potentials in each slab's middle, and followed to the interface along any field there. The spin–orbit shifts of ZnS are from r²SCAN in VASP.", "check_against_measurements": {"summary": "The valence offsets were compared with published measurements on 103 pairs, whatever face was measured, and the conduction offsets on 40, many of them derived from measured gaps. They were 0.91 and 0.93 eV off (root mean square). Half of the valence offsets were within 0.38 eV, but 19 missed by over 1 eV, and the worst by 3.9 eV. Sorted afterwards, those with a face that is said to be made neutral by a partly filled plane, or with a warning of a field, did no better than predicting no change, and those with a gap of over 6 eV were about 1.2 eV off. The work and the dipole are unchecked. About a fifth of the library was added after this comparison: most of its magnets, ordered alloys and semimetals, every crystal of over 24 atoms, and those with Pr, Nd or a noble gas.", "properties": {"valence offset": {"bar": "missed, with a mean error in a change of 0.92 eV, against a bar of 0.35 and 1.76 for predicting no change", "least_change_taken_as_resolved": "0.95 eV"}, "conduction offset": {"bar": "missed, with a mean error in a change of 0.70 eV, against a bar of 0.35 and 1.42 for predicting no change", "least_change_taken_as_resolved": "0.95 eV"}}}, "known_limit": "Our DFT code often warns that a k-mesh, which is shifted off Γ, lacks the crystal's symmetry. For 107 bulk crystals with that warning, the HSE06 gaps were within 0.1 eV of VASP's. Its effect on the slabs is untested.", "warnings": ["Nothing tests how far the two crystals would react in time, or whether this interface could be grown. Other faces, endings or oxygen contents can give very different values."], "caution": "Some of these results are doubtful; see the notes after them.", "substrate": {"formula": "ZnS", "space_group": "P6_3mc", "lattice_lengths_A": [3.796, 3.796, 12.425], "face": "(0001)A", "cells_in_the_ending": 4, "outer_planes_before_relaxing": "S, Zn₄ at 2.3 Å", "on_the_relaxed_bare_face": "each element's outermost atom lies at a depth of 0.0 Å for S and 1.5 Å for Zn", "hse06_gap_eV": 3.44, "r2scan_rvv10_gap_without_spin_orbit_coupling_eV": 2.73, "spin_orbit_coupling_included": true, "bare_ionisation_energy_eV": 6.88, "bare_electron_affinity_eV": 3.44}, "film": {"formula": "SiO2", "space_group": "I-42d", "lattice_lengths_A": [4.886, 4.886, 7.298], "face": "(110)", "cells_in_the_ending": 1, "outer_planes_before_relaxing": "O, Si at 0.5 Å, O at 1.0 Å, O at 1.7 Å", "on_the_relaxed_bare_face": "each element's outermost atom lies at a depth of 0.0 Å for O and 1.2 Å for Si", "note": "The lattice lengths are the unstrained crystal's, and the bare levels the strained film's.", "hse06_gap_eV": 7.83, "r2scan_rvv10_gap_without_spin_orbit_coupling_eV": 6.53, "spin_orbit_coupling_included": false, "bare_ionisation_energy_eV": 9.66, "bare_electron_affinity_eV": 1.83}, "fit": "4 cells of SiO₂(110) on 8 of ZnS(0001)A, with [001] along [11-20], in 99.8 Å² and 260 atoms; the film is strained by +4.0% and −4.8% in the plane and −0.7% along its normal", "values": {"valence_offset_eV": -2.04, "conduction_offset_eV": 2.35, "work_of_separation_J_per_m2": 0.84, "shortest_distance_across_A": 1.84, "interface_dipole_eV": 0.74, "alignment": "straddling (type I), with the lower conduction edge in ZnS and the higher valence edge in ZnS"}, "standard_errors": {}, "definitions": {"valence_offset_eV": "The film's valence edge less the substrate's.", "conduction_offset_eV": "The film's conduction edge less the substrate's.", "work_of_separation_J_per_m2": "The energy to part the interface into two relaxed slabs, with the film still strained.", "shortest_distance_across_A": "The shortest distance between an atom of the substrate and one of the film.", "interface_dipole_eV": "How far joining raises the film's levels against the substrate's, from where a common vacuum level puts them."}, "search": ["the learned potential PET-MAD, with D3's dispersion, relaxed 32 placings of 2 pairs of endings, and has a work of separation of 1.68 J/m² for this one, against its own bare slabs", "ZnS(0001)A is made neutral by a partly filled outer plane, and ends, before relaxing and in 4 cells of its face, in S, Zn₄ at 2.3 Å", "SiO₂ ends, before relaxing and in one cell of its face, in O, Si at 0.5 Å, O at 1.0 Å, O at 1.7 Å", "this ZnS is the 4H polytype, with four planes of anions to a repeat"], "other_endings": ["with ZnS ending in another arrangement of the same planes, the search's own cells rank 0.13 J/m² behind in the same DFT, and that pair was taken no further"], "bonding": "shortest distance across 1.84 Å (O–Zn, the film's atom first); contacts within 1.17 times their covalent radii and 0.7 Å of both atoms' shortest: O–Zn 2.0 per nm² at 1.84 Å, Si–S 2.0 per nm² at 2.13 Å", "structure": {"cell_A": [[7.592, 0.0, 0.0], [0.0, 13.149, 0.0], [0.0, 0.0, 57.6]], "symbols": "S S S Zn Zn Zn Zn S S S S Zn Zn Zn Zn S S S S Zn Zn Zn Zn S S S S Zn Zn Zn Zn S S S S Zn Zn Zn Zn S S S S Zn Zn Zn Zn S S S S Zn Zn Zn Zn S S S S Zn Zn Zn Zn S S S S Zn Zn Zn Zn S S S S Zn Zn Zn Zn S S S S Zn Zn Zn Zn S S S S Zn Zn Zn Zn S S S S Zn Zn Zn Zn S S S S Zn Zn Zn Zn S S S S Zn Zn Zn Zn S S S S Zn Zn Zn Zn S O Si O O Si O O Si O O Si O O Si O O Si O O Si O O Si O O Si O O Si O O Si O O Si O O Si O O Si O O Si O O Si O O Si O O Si O O Si O O Si O O Si O O Si O O Si O O Si O O Si O O Si O O Si O O Si O O Si O O Si O O Si O O Si O O Si O O Si O O Si O O Si O O Si O O Si O O Si O O Si O O Si O O Si O O Si O O Si O", "substrate_atoms": 128, "positions_from_the_learned_potential_A": [[1.86, 5.5, 6.91], [3.79, 2.16, 6.9], [5.73, 5.51, 6.91], [7.59, 12.71, 7.84], [5.31, 3.52, 7.84], [7.59, 6.58, 7.78], [2.28, 3.52, 7.84], [7.59, 0.02, 10.1], [5.71, 3.28, 10.1], [7.59, 6.58, 10.13], [1.88, 3.28, 10.1], [5.68, 1.09, 10.89], [3.79, 4.39, 10.9], [1.91, 1.09, 10.89], [7.59, 4.41, 10.89], [5.69, 1.1, 13.22], [3.8, 4.38, 13.22], [1.9, 1.1, 13.22], [0.0, 4.38, 13.22], [0.0, 0.0, 14.0], [5.69, 3.29, 14.0], [0.0, 6.57, 14.0], [1.9, 3.29, 14.0], [0.0, 0.0, 16.32], [5.69, 3.29, 16.32], [0.0, 6.57, 16.32], [1.9, 3.29, 16.32], [1.9, 5.48, 17.1], [3.8, 2.19, 17.1], [5.69, 5.48, 17.1], [0.0, 2.19, 17.1], [1.9, 5.48, 19.43], [3.8, 2.19, 19.43], [5.69, 5.48, 19.43], [0.0, 2.19, 19.43], [0.0, 0.0, 20.21], [5.69, 3.29, 20.21], [0.0, 6.57, 20.21], [1.9, 3.29, 20.21], [0.0, 0.0, 22.53], [5.69, 3.29, 22.53], [0.0, 6.57, 22.53], [1.9, 3.29, 22.53], [5.69, 1.1, 23.31], [3.8, 4.38, 23.31], [1.9, 1.1, 23.31], [0.0, 4.38, 23.31], [5.67, 1.12, 25.65], [3.76, 4.36, 25.66], [1.92, 1.13, 25.62], [0.04, 4.34, 25.64], [0.02, 13.14, 26.28], [5.69, 3.34, 26.41], [0.02, 6.56, 26.28], [1.9, 3.26, 26.58], [0.13, 13.12, 28.54], [5.72, 3.48, 28.74], [0.13, 6.55, 28.54], [1.91, 3.18, 28.96], [1.86, 5.42, 29.66], [3.97, 2.13, 29.41], [5.78, 5.76, 29.42], [7.46, 2.08, 29.49], [5.84, 1.1, 31.02], [5.66, 12.08, 6.91], [7.59, 8.73, 6.9], [1.93, 12.08, 6.91], [3.79, 6.14, 7.84], [1.51, 10.09, 7.84], [3.8, 0.01, 7.78], [6.07, 10.09, 7.84], [3.79, 6.59, 10.1], [1.91, 9.86, 10.1], [3.8, 0.0, 10.13], [5.68, 9.86, 10.1], [1.88, 7.66, 10.89], [7.59, 10.96, 10.9], [5.71, 7.66, 10.89], [3.79, 10.98, 10.89], [1.9, 7.67, 13.22], [0.0, 10.96, 13.22], [5.69, 7.67, 13.22], [3.8, 10.96, 13.22], [3.8, 6.57, 14.0], [1.9, 9.86, 14.0], [3.8, 13.15, 14.0], [5.69, 9.86, 14.0], [3.8, 6.57, 16.32], [1.9, 9.86, 16.32], [3.8, 13.15, 16.32], [5.69, 9.86, 16.32], [5.69, 12.05, 17.1], [0.0, 8.77, 17.1], [1.9, 12.05, 17.1], [3.8, 8.77, 17.1], [5.69, 12.05, 19.43], [0.0, 8.77, 19.43], [1.9, 12.05, 19.43], [3.8, 8.77, 19.43], [3.8, 6.57, 20.21], [1.9, 9.86, 20.21], [3.8, 13.15, 20.21], [5.69, 9.86, 20.21], [3.8, 6.57, 22.53], [1.9, 9.86, 22.53], [3.8, 13.15, 22.53], [5.69, 9.86, 22.53], [1.9, 7.67, 23.31], [0.0, 10.96, 23.31], [5.69, 7.67, 23.31], [3.8, 10.96, 23.31], [1.92, 7.71, 25.62], [0.04, 10.92, 25.64], [5.67, 7.69, 25.65], [3.76, 10.94, 25.66], [3.77, 6.56, 26.4], [1.9, 9.83, 26.58], [3.77, 13.13, 26.4], [5.69, 9.91, 26.41], [3.72, 6.52, 28.72], [1.91, 9.75, 28.96], [3.72, 13.1, 28.72], [5.72, 10.06, 28.74], [5.78, 12.33, 29.42], [7.46, 8.65, 29.49], [1.86, 11.99, 29.66], [3.97, 8.71, 29.41], [5.84, 7.67, 31.02], [2.71, 3.23, 50.7], [2.29, 2.1, 49.79], [3.09, 0.75, 49.47], [1.0, 2.12, 48.81], [0.17, 3.41, 48.27], [5.01, 1.24, 47.75], [3.02, 12.83, 47.04], [2.13, 5.01, 46.53], [3.12, 3.82, 46.06], [5.0, 2.16, 45.28], [4.04, 3.37, 44.81], [1.21, 1.29, 44.34], [3.1, 2.94, 43.57], [2.14, 1.73, 43.09], [3.11, 0.52, 42.62], [1.2, 2.16, 41.85], [0.25, 3.37, 41.38], [5.0, 1.29, 40.9], [3.1, 12.8, 40.14], [2.14, 5.02, 39.66], [3.11, 3.8, 39.19], [5.0, 2.16, 38.42], [4.04, 3.37, 37.95], [1.22, 1.29, 37.47], [3.09, 2.99, 36.71], [2.18, 1.75, 36.26], [3.2, 0.59, 35.8], [1.26, 2.21, 35.03], [0.27, 3.37, 34.52], [5.14, 1.05, 33.93], [2.88, 12.96, 33.35], [1.39, 5.81, 32.96], [1.36, 5.4, 31.44], [6.5, 13.09, 50.7], [6.09, 11.96, 49.79], [6.88, 10.61, 49.47], [4.8, 11.98, 48.81], [3.97, 0.12, 48.27], [1.21, 11.1, 47.75], [6.82, 9.55, 47.04], [5.93, 1.72, 46.53], [6.92, 0.53, 46.06], [1.2, 12.02, 45.28], [0.25, 0.08, 44.81], [5.0, 11.16, 44.34], [6.9, 12.8, 43.57], [5.94, 11.59, 43.09], [6.9, 10.38, 42.62], [5.0, 12.02, 41.85], [4.04, 0.08, 41.38], [1.21, 11.16, 40.9], [6.9, 9.52, 40.14], [5.94, 1.73, 39.66], [6.9, 0.52, 39.19], [1.2, 12.02, 38.42], [0.25, 0.08, 37.95], [5.02, 11.15, 37.5], [6.89, 12.79, 36.69], [5.91, 11.58, 36.22], [6.86, 10.36, 35.71], [4.89, 11.93, 35.0], [4.0, 0.04, 34.5], [1.16, 11.16, 34.0], [7.0, 9.33, 33.28], [6.48, 1.24, 33.05], [0.12, 0.23, 33.29], [2.71, 9.81, 50.7], [2.29, 8.67, 49.79], [3.09, 7.32, 49.47], [1.0, 8.7, 48.81], [0.17, 9.98, 48.27], [5.01, 7.81, 47.75], [3.02, 6.26, 47.04], [2.13, 11.58, 46.53], [3.12, 10.39, 46.06], [5.0, 8.73, 45.28], [4.04, 9.95, 44.81], [1.21, 7.87, 44.34], [3.1, 9.52, 43.57], [2.14, 8.3, 43.09], [3.11, 7.09, 42.62], [1.2, 8.73, 41.85], [0.25, 9.95, 41.38], [5.0, 7.87, 40.9], [3.1, 6.23, 40.14], [2.14, 11.59, 39.66], [3.11, 10.38, 39.19], [5.0, 8.73, 38.42], [4.04, 9.95, 37.95], [1.22, 7.86, 37.47], [3.09, 9.57, 36.71], [2.18, 8.32, 36.26], [3.2, 7.16, 35.8], [1.26, 8.78, 35.03], [0.27, 9.95, 34.52], [5.14, 7.63, 33.93], [2.88, 6.38, 33.35], [1.39, 12.38, 32.96], [1.36, 11.97, 31.44], [6.5, 6.52, 50.7], [6.09, 5.39, 49.79], [6.88, 4.03, 49.47], [4.8, 5.41, 48.81], [3.97, 6.69, 48.27], [1.21, 4.53, 47.75], [6.82, 2.97, 47.04], [5.93, 8.3, 46.53], [6.92, 7.11, 46.06], [1.2, 5.45, 45.28], [0.25, 6.66, 44.81], [5.0, 4.58, 44.34], [6.9, 6.23, 43.57], [5.94, 5.02, 43.09], [6.9, 3.8, 42.62], [5.0, 5.45, 41.85], [4.04, 6.66, 41.38], [1.21, 4.58, 40.9], [6.9, 2.94, 40.14], [5.94, 8.3, 39.66], [6.9, 7.09, 39.19], [1.2, 5.45, 38.42], [0.25, 6.66, 37.95], [5.02, 4.58, 37.5], [6.89, 6.21, 36.69], [5.91, 5.0, 36.22], [6.86, 3.79, 35.71], [4.89, 5.35, 35.0], [4.0, 6.61, 34.51], [1.16, 4.59, 34.0], [7.0, 2.76, 33.28], [6.48, 7.82, 33.05], [0.12, 6.81, 33.29]], "relaxed_positions_A": [[1.86, 5.5, 6.91], [3.79, 2.16, 6.9], [5.73, 5.51, 6.91], [7.59, 12.71, 7.84], [5.31, 3.52, 7.84], [7.59, 6.58, 7.78], [2.28, 3.52, 7.84], [7.59, 0.02, 10.1], [5.71, 3.28, 10.1], [7.59, 6.58, 10.13], [1.88, 3.28, 10.1], [5.68, 1.09, 10.89], [3.79, 4.39, 10.9], [1.91, 1.09, 10.89], [7.59, 4.41, 10.89], [5.69, 1.1, 13.22], [3.8, 4.38, 13.22], [1.9, 1.1, 13.22], [0.0, 4.38, 13.22], [0.0, 0.0, 14.0], [5.69, 3.29, 14.0], [0.0, 6.57, 14.0], [1.9, 3.29, 14.0], [0.0, 0.0, 16.32], [5.69, 3.29, 16.32], [0.0, 6.57, 16.32], [1.9, 3.29, 16.32], [1.9, 5.48, 17.1], [3.8, 2.19, 17.1], [5.69, 5.48, 17.1], [0.0, 2.19, 17.1], [1.9, 5.48, 19.43], [3.8, 2.19, 19.43], [5.69, 5.48, 19.43], [0.0, 2.19, 19.43], [0.0, 0.0, 20.21], [5.69, 3.29, 20.21], [0.0, 6.57, 20.21], [1.9, 3.29, 20.21], [0.0, 0.0, 22.53], [5.69, 3.29, 22.53], [0.0, 6.57, 22.53], [1.9, 3.29, 22.53], [5.69, 1.1, 23.31], [3.8, 4.38, 23.31], [1.9, 1.1, 23.31], [0.0, 4.38, 23.31], [5.67, 1.11, 25.65], [3.75, 4.36, 25.66], [1.92, 1.13, 25.62], [0.03, 4.34, 25.64], [0.02, 13.14, 26.27], [5.69, 3.34, 26.41], [0.02, 6.57, 26.27], [1.89, 3.27, 26.58], [0.12, 13.12, 28.55], [5.71, 3.47, 28.75], [0.12, 6.54, 28.55], [1.88, 3.18, 28.96], [1.84, 5.42, 29.67], [3.94, 2.14, 29.38], [5.77, 5.75, 29.42], [7.44, 2.07, 29.5], [5.83, 1.09, 31.04], [5.66, 12.08, 6.91], [7.59, 8.73, 6.9], [1.93, 12.08, 6.91], [3.79, 6.14, 7.84], [1.51, 10.09, 7.84], [3.8, 0.01, 7.78], [6.07, 10.09, 7.84], [3.79, 6.59, 10.1], [1.91, 9.86, 10.1], [3.8, 0.0, 10.13], [5.68, 9.86, 10.1], [1.88, 7.66, 10.89], [7.59, 10.96, 10.9], [5.71, 7.66, 10.89], [3.79, 10.98, 10.89], [1.9, 7.67, 13.22], [0.0, 10.96, 13.22], [5.69, 7.67, 13.22], [3.8, 10.96, 13.22], [3.8, 6.57, 14.0], [1.9, 9.86, 14.0], [3.8, 13.15, 14.0], [5.69, 9.86, 14.0], [3.8, 6.57, 16.32], [1.9, 9.86, 16.32], [3.8, 13.15, 16.32], [5.69, 9.86, 16.32], [5.69, 12.05, 17.1], [0.0, 8.77, 17.1], [1.9, 12.05, 17.1], [3.8, 8.77, 17.1], [5.69, 12.05, 19.43], [0.0, 8.77, 19.43], [1.9, 12.05, 19.43], [3.8, 8.77, 19.43], [3.8, 6.57, 20.21], [1.9, 9.86, 20.21], [3.8, 13.15, 20.21], [5.69, 9.86, 20.21], [3.8, 6.57, 22.53], [1.9, 9.86, 22.53], [3.8, 13.15, 22.53], [5.69, 9.86, 22.53], [1.9, 7.67, 23.31], [0.0, 10.96, 23.31], [5.69, 7.67, 23.31], [3.8, 10.96, 23.31], [1.92, 7.71, 25.62], [0.03, 10.92, 25.64], [5.67, 7.69, 25.65], [3.75, 10.94, 25.66], [3.77, 6.55, 26.4], [1.89, 9.84, 26.58], [3.77, 13.13, 26.4], [5.69, 9.91, 26.41], [3.71, 6.52, 28.73], [1.88, 9.75, 28.96], [3.71, 13.1, 28.73], [5.71, 10.05, 28.75], [5.77, 12.32, 29.42], [7.44, 8.64, 29.5], [1.85, 12.0, 29.67], [3.94, 8.72, 29.38], [5.83, 7.66, 31.04], [2.72, 3.23, 50.69], [2.3, 2.1, 49.78], [3.1, 0.75, 49.46], [1.02, 2.12, 48.8], [0.18, 3.41, 48.26], [5.02, 1.24, 47.74], [3.03, 12.84, 47.03], [2.14, 5.01, 46.52], [3.13, 3.82, 46.05], [5.01, 2.16, 45.27], [4.05, 3.37, 44.8], [1.22, 1.3, 44.32], [3.11, 2.94, 43.56], [2.16, 1.73, 43.08], [3.12, 0.52, 42.61], [1.22, 2.16, 41.84], [0.26, 3.37, 41.37], [5.01, 1.3, 40.89], [3.11, 12.81, 40.13], [2.16, 5.02, 39.65], [3.12, 3.81, 39.18], [5.01, 2.16, 38.41], [4.05, 3.37, 37.94], [1.22, 1.3, 37.47], [3.1, 2.99, 36.71], [2.19, 1.75, 36.26], [3.21, 0.58, 35.82], [1.27, 2.21, 35.02], [0.28, 3.37, 34.52], [5.16, 1.06, 33.97], [2.89, 12.96, 33.37], [1.4, 5.82, 32.98], [1.37, 5.42, 31.45], [6.52, 13.09, 50.69], [6.1, 11.96, 49.78], [6.89, 10.61, 49.46], [4.81, 11.99, 48.8], [3.98, 0.12, 48.26], [1.22, 11.1, 47.74], [6.83, 9.55, 47.03], [5.94, 1.72, 46.52], [6.93, 0.53, 46.05], [1.22, 12.02, 45.27], [0.26, 0.09, 44.8], [5.01, 11.16, 44.32], [6.91, 12.81, 43.56], [5.95, 11.59, 43.08], [6.91, 10.38, 42.61], [5.01, 12.02, 41.84], [4.05, 0.09, 41.37], [1.22, 11.16, 40.89], [6.91, 9.52, 40.13], [5.95, 1.73, 39.65], [6.91, 0.52, 39.18], [1.22, 12.02, 38.41], [0.26, 0.09, 37.94], [5.03, 11.16, 37.5], [6.9, 12.79, 36.69], [5.92, 11.57, 36.22], [6.87, 10.35, 35.72], [4.9, 11.92, 35.0], [4.01, 0.04, 34.52], [1.17, 11.17, 34.02], [7.01, 9.33, 33.28], [6.49, 1.24, 33.06], [0.12, 0.24, 33.32], [2.72, 9.81, 50.69], [2.3, 8.68, 49.78], [3.1, 7.32, 49.46], [1.02, 8.7, 48.8], [0.18, 9.98, 48.26], [5.02, 7.81, 47.74], [3.03, 6.26, 47.03], [2.14, 11.59, 46.52], [3.13, 10.39, 46.05], [5.01, 8.74, 45.27], [4.05, 9.95, 44.8], [1.22, 7.87, 44.32], [3.11, 9.52, 43.56], [2.16, 8.3, 43.08], [3.12, 7.09, 42.61], [1.22, 8.74, 41.84], [0.26, 9.95, 41.37], [5.01, 7.87, 40.89], [3.11, 6.23, 40.13], [2.16, 11.59, 39.65], [3.12, 10.38, 39.18], [5.01, 8.74, 38.41], [4.05, 9.95, 37.94], [1.22, 7.87, 37.47], [3.1, 9.57, 36.71], [2.19, 8.32, 36.26], [3.21, 7.16, 35.82], [1.27, 8.78, 35.02], [0.28, 9.94, 34.52], [5.16, 7.64, 33.97], [2.89, 6.39, 33.37], [1.4, 12.39, 32.98], [1.37, 11.99, 31.45], [6.52, 6.52, 50.69], [6.1, 5.39, 49.78], [6.89, 4.04, 49.46], [4.81, 5.41, 48.8], [3.98, 6.7, 48.26], [1.22, 4.53, 47.74], [6.83, 2.97, 47.03], [5.94, 8.3, 46.52], [6.93, 7.11, 46.05], [1.22, 5.45, 45.27], [0.26, 6.66, 44.8], [5.01, 4.58, 44.32], [6.91, 6.23, 43.56], [5.95, 5.02, 43.08], [6.91, 3.81, 42.61], [5.01, 5.45, 41.84], [4.05, 6.66, 41.37], [1.22, 4.58, 40.89], [6.91, 2.94, 40.13], [5.95, 8.3, 39.65], [6.91, 7.09, 39.18], [1.22, 5.45, 38.41], [0.26, 6.66, 37.94], [5.03, 4.58, 37.5], [6.9, 6.21, 36.69], [5.92, 5.0, 36.22], [6.87, 3.78, 35.72], [4.9, 5.35, 35.0], [4.01, 6.62, 34.52], [1.17, 4.59, 34.02], [7.01, 2.76, 33.28], [6.49, 7.82, 33.06], [0.12, 6.81, 33.32]], "largest_force_eV_per_A": 0.075}, "notes_on_the_results": {"warnings": ["ZnS's bare levels, and so the dipole, are those of its partly filled plane, and may be far from a real surface's. So may the line-up, where the crystals hardly bond.", "The joined cell has rearranged, moving an atom of S in ZnS by 2.5 Å and an atom of O in SiO₂ by 2.5 Å, and another search could end elsewhere.", "Alone, the slab of ZnS has rearranged, moving an atom of S by 2.3 Å. Its bare levels are that slab's, and the work is measured against it.", "Alone, the slab of SiO₂ has rearranged, moving an atom of O by 2.7 Å. Its bare levels are that slab's, and the work is measured against it.", "The joined cell is the search's own, and wasn't started again from the lower bare film, so it may not be the lowest. A lower one would have a higher work, and could have another line-up and dipole.", "The comparison with measurements had each search's own bare slabs and joined cell, so it doesn't test a work that is found this way."]}, "run_times": ["structure search with the learned potential PET-MAD and D3 (260 atoms): 906 s on 16 vCPUs (AMD EPYC).", "r²SCAN+rVV10 potentials and edges of a bulk crystal in our DFT code, 2 runs (6 to 8 atoms): 6 to 7 s each on 16 vCPUs (AMD EPYC).", "HSE06 band edges of a bulk crystal in our DFT code, 2 runs (6 to 8 atoms): 8 to 20 s each on 16 vCPUs (AMD EPYC, Intel Xeon).", "r²SCAN+rVV10 relaxation of a slab in our DFT code, 5 runs (128 to 260 atoms): 85 to 433 s each on 16 vCPUs (AMD EPYC, Intel Xeon).", "r²SCAN+rVV10 single point of a slab in our DFT code, 5 runs (128 to 260 atoms): 59 to 339 s each on 16 vCPUs (AMD EPYC).", "r²SCAN+rVV10 relaxation of the film that starts from the table's slab in our DFT code (132 atoms): 125 s on 16 vCPUs (Intel Xeon).", "r²SCAN+rVV10 single point of the film that starts from the table's slab in our DFT code (132 atoms): 88 s on 16 vCPUs (Intel Xeon).", "HSE06 band edges of ZnS, at listed points and over the zone, in our DFT code (8 atoms): 13 s on 16 vCPUs (AMD EPYC).", "HSE06 band edges of SiO₂, at listed points and over the zone, in our DFT code (6 atoms): 9 s on 16 vCPUs (AMD EPYC)."]}